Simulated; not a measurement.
{"property": "local vibrational modes of a defect", "host": "zinc-blende InP", "formula": "InP", "defect": "Be on a site of In paired with Sn on a site of In", "symbol": "Be_In–Sn_In", "charge": "0", "space_group_of_the_host": "F-43m", "series": ["Local modes of Be on a site of In paired with another defect, in zinc-blende InP", "Local modes of Be_In–Sn_In in zinc-blende InP, by charge", "Local modes of Be_In–Sn_In(0) across hosts"], "method": "Every value is calculated by DFT, and not measured, in the plane-wave PAW program VASP 6.6.1, and is in the meta-GGA r²SCAN unless it's under another method's name. The cell has 64 sites, on the lattice of r²SCAN in our DFT code, with a shifted 2×2×2 k-mesh, a cutoff of 500 eV and the PAW files Be, In_d, P_GW and Sn_d. Each run began with a rough one in PBEsol. The form and spin that it starts from were the lowest at this charge in HSE06, in a search of many sites, shapes and spins in our DFT code, on an earlier build, in which this charge is stable for some Fermi levels. That leaves out states whose carrier spreads into the host's bands. Such a search misses a lower form in about 4% of cases. r²SCAN relaxed that start, and moved the light atom (Be#1) by ±0.02 Å along three axes. The other force constants began as the perfect supercell's in r²SCAN, with guessed springs for new bonds. Those that a local mode needs were then calculated, by further moves along it, until at least 95% of it lay along calculated moves. That analysis is by our own code. To compare methods, r²SCAN, the screened hybrid HSE06 and the GGAs PBEsol and RPBE were each set to relax the defect in a cell of 64 sites with one k-point, and to move it there along the highest of those modes, up to three (only the highest of a degenerate set), allowing for a small change in their shape. All keep that one lattice. Each method's own would change its values. There is no dispersion term, spin–orbit coupling, temperature or zero-point expansion of the lattice.", "lab_check": "For modes of heavier atoms, r²SCAN passed a check against 45 measured lines in semiconductors, with none in an oxide. It found no mode for one. Its harmonic values of the rest were 2.0% off on average and 9% at worst, and its changes between defects in one host were 8% off, with the right sign in 269 of the 270 that were over 3%. HSE06 was about 2% off, and PBEsol and RPBE 3 to 4% too low. Over both H and heavier atoms, 45 isotope shifts were 4.6% off. Most of the measured lines were read in abstracts, reviews and tables, and no mode in a gap of the host's bands was among them.", "known_error": "No larger cell was tried in this host. In silicon, a cell of this size with this k-mesh mostly gave wavenumbers up to 3% lower than one of 216 sites, and another structure for H beside Pt or Ag. Harder PAW files at 950 eV changed 115 defects' modes by 0.5% on average and 7% at most. Moving every atom changed three defects' by at most 0.2%. A mode near a band's edge can count as local in one cell and not in another, and one can be missed if it's weakly localised, above all in a gap, or if it lies mostly on a displaced neighbour. Under 1,000 cm⁻¹ HSE06's values, which come from its forces, are now and then rough. ", "definitions": "A local mode here lies outside the perfect crystal's phonon bands (over 1% above their top, or in a gap and 2.5% clear of them), and has at least 30% of its kinetic energy on the light atoms and their neighbours. The defect's other atoms may have modes of their own, which are given apart, and only where they were calculated and lie over 2% above the bands. The point group is that of the atoms within about 3 Å of the defect, to 0.05 Å. Modes that it makes degenerate are given as one, at their mean, since the cell's shape and its k-points can split them, and can lower the point group too. Wavenumbers are harmonic unless they're called anharmonic, and are for each element's commonest isotope. Whether a mode shows in infrared absorption or Raman scattering isn't calculated. A light atom's force constants and own wavenumbers are with every other atom held, along its three principal axes, and aren't lines of a spectrum. Its quartiles are those of the wavenumbers among which its kinetic energy along that axis is shared once all atoms move. Inside the host's bands these are rough, since they rest mostly on the perfect crystal's force constants, and are no sharp lines. A small v is a vacancy.", "notes": ["In the run with a net spin of 2 μB the energy stopped changing before the density was self-consistent, so that energy is rough."], "structure_in_r²SCAN": {"shape": "One Sn lies on a 4-fold site of In, with 4 P at 2.55 to 2.57 Å. One Be lies on a 4-fold site of In, with 4 P at 2.26 to 2.32 Å. Those two atoms are 4.10 Å apart.", "point_group": "Cs", "atoms_Å": {"Be#1": "0.000 0.000 0.000", "P#2": "1.314 1.312 1.282", "P#3": "-1.312 -1.315 1.282", "P#4": "1.299 -1.299 -1.345", "P#5": "-1.338 1.338 -1.346", "Sn#6": "-2.896 2.895 -0.045"}, "largest_force_left_eV/Å": 0.007}, "electrons_in_r²SCAN": {"net_spin_μB": 0, "least_gap_within_one_spin_at_the_k_point_eV": 1.83, "energies_of_other_net_spins_above_it_unrelaxed_with_64_sites_and_one_k_point_eV": {"2 μB": 1.86}}, "top_of_the_host's_phonon_bands_in_r²SCAN": "341 cm⁻¹, from the force constants of a perfect cell of 216 sites. Those lack the long-range field of the longest longitudinal optical waves, which may lie higher, or in a gap. Without that field a gap among the optical bands can also close, and a mode in it then isn't listed.", "local_modes": [{"r²SCAN_wavenumber_cm⁻¹": 461, "degeneracy": 1, "lies": "35% above the host's phonon bands", "shares_of_its_kinetic_energy": {"Be#1": 0.82, "P#2": 0.08, "P#3": 0.08}, "moves_for_a_longest_of_1": {"Be#1": "-0.71 -0.71 -0.01", "P#2": "0.11 0.11 0.07", "P#3": "0.11 0.11 -0.06", "P#4": "0.04 0.04 0.00"}, "changes_of_bonds_with_those_moves": {"Be#1–P#2": 0.99, "Be#1–P#3": -0.98}, "direction_of_Be#1's_move": "0° from a ⟨110⟩ direction", "by_method_with_64_sites_and_one_k_point_cm⁻¹": {"r²SCAN": 475, "HSE06": 470, "PBEsol": 472, "RPBE": 487}, "methods'_range_as_%_of_their_mean": 3.5}, {"r²SCAN_wavenumber_cm⁻¹": 449, "degeneracy": 1, "lies": "32% above the host's phonon bands", "shares_of_its_kinetic_energy": {"Be#1": 0.82, "P#4": 0.07, "P#3": 0.04, "P#2": 0.04}, "moves_for_a_longest_of_1": {"Be#1": "-0.27 0.26 0.93", "P#2": "-0.03 -0.06 -0.10", "P#3": "0.06 0.03 -0.10", "P#4": "0.07 -0.07 -0.12", "P#5": "0.00 0.00 -0.08"}, "changes_of_bonds_with_those_moves": {"Be#1–P#2": -0.63, "Be#1–P#3": -0.65, "Be#1–P#4": 1.0, "Be#1–P#5": 0.28}, "direction_of_Be#1's_move": "22° from a ⟨100⟩ direction", "by_method_with_64_sites_and_one_k_point_cm⁻¹": {"r²SCAN": 444, "HSE06": 453, "PBEsol": 457, "RPBE": 470}, "methods'_range_as_%_of_their_mean": 5.7}, {"r²SCAN_wavenumber_cm⁻¹": 409, "degeneracy": 1, "lies": "20% above the host's phonon bands", "shares_of_its_kinetic_energy": {"Be#1": 0.78, "P#4": 0.07, "P#5": 0.06, "P#3": 0.03, "P#2": 0.03}, "moves_for_a_longest_of_1": {"Be#1": "0.66 -0.66 0.37", "P#2": "-0.08 0.03 -0.06", "P#3": "-0.03 0.09 -0.06", "P#4": "-0.11 0.11 0.02", "P#5": "-0.09 0.09 -0.09"}, "changes_of_bonds_with_those_moves": {"Be#1–P#2": -0.27, "Be#1–P#3": -0.28, "Be#1–P#4": -0.67, "Be#1–P#5": 1.12}, "direction_of_Be#1's_move": "14° from a ⟨111⟩ direction", "by_method_with_64_sites_and_one_k_point_cm⁻¹": {"r²SCAN": 413, "HSE06": 409, "PBEsol": 416, "RPBE": 427}, "methods'_range_as_%_of_their_mean": 4.3}, {"r²SCAN_wavenumber_cm⁻¹": 248, "degeneracy": 1, "lies": "in the gap between the host's phonon bands, from 179 to 295 cm⁻¹", "shares_of_its_kinetic_energy": {"P#4": 0.42, "Be#1": 0.13, "P#2": 0.12, "P#5": 0.06, "P#3": 0.03, "Sn#6": 0.02}, "moves_for_a_longest_of_1": {"Be#1": "0.43 -0.74 -0.51", "P#2": "-0.14 -0.37 -0.34", "P#3": "0.17 -0.09 -0.15", "P#4": "0.56 -0.59 -0.53", "P#5": "0.20 -0.29 0.06", "Sn#6": "-0.08 0.08 0.02"}}, {"r²SCAN_wavenumber_cm⁻¹": 244, "degeneracy": 1, "lies": "in the gap between the host's phonon bands, from 179 to 295 cm⁻¹", "shares_of_its_kinetic_energy": {"P#3": 0.29, "P#2": 0.25, "Be#1": 0.12, "P#4": 0.05, "P#5": 0.04}, "moves_for_a_longest_of_1": {"Be#1": "-0.85 -0.52 0.05", "P#2": "-0.53 -0.42 -0.34", "P#3": "-0.52 -0.48 0.41", "P#4": "-0.31 -0.04 0.11", "P#5": "-0.28 -0.09 -0.08"}}, {"r²SCAN_wavenumber_cm⁻¹": 239, "degeneracy": 1, "lies": "in the gap between the host's phonon bands, from 179 to 295 cm⁻¹", "shares_of_its_kinetic_energy": {"P#5": 0.42, "Be#1": 0.13, "P#3": 0.12, "P#2": 0.08, "Sn#6": 0.02}, "moves_for_a_longest_of_1": {"Be#1": "-0.32 0.43 -0.85", "P#2": "-0.26 -0.05 -0.32", "P#3": "0.14 0.33 -0.39", "P#4": "0.00 0.04 -0.17", "P#5": "-0.45 0.47 -0.74", "Sn#6": "0.08 -0.08 -0.02"}}], "light_atoms_in_r²SCAN": [{"atom": "Be#1", "neighbours_Å": {"P#2": 2.256, "P#3": 2.256, "P#4": 2.277, "P#5": 2.322}, "principal_axes": [{"axis": "0.71 0.71 0.00", "force_constant_eV/Å²": 6.08, "own_wavenumber_cm⁻¹": 428, "quartiles_cm⁻¹": [460, 460, 460]}, {"axis": "-0.27 0.27 0.92", "force_constant_eV/Å²": 5.79, "own_wavenumber_cm⁻¹": 418, "quartiles_cm⁻¹": [450, 450, 450]}, {"axis": "-0.65 0.65 -0.39", "force_constant_eV/Å²": 4.74, "own_wavenumber_cm⁻¹": 378, "quartiles_cm⁻¹": [410, 410, 410]}]}], "bonds_by_method_with_64_sites_and_one_k_point_Å": {"mean from Be#1 to P#2, P#3, P#4 and P#5": {"r²SCAN": 2.278, "HSE06": 2.278, "PBEsol": 2.266, "RPBE": 2.248}}, "host_crystal": {"primitive_cell_Å": ["2.9534 -2.9534 0.0000", "-2.9534 0.0000 -2.9533", "2.9534 2.9534 0.0000"], "supercell_matrices": {"64 sites": [[-2, -4, -2], [-2, 0, 2], [-2, 0, -2]]}}, "run_times": ["r²SCAN relaxation, force constants and local modes, in VASP, in the small cell, on a 2×2×2 k-mesh (64 atoms): 10,648 s on 32 vCPUs (AMD EPYC).", "r²SCAN relaxation and displacements, in VASP, in the small cell (64 atoms): 912 s on 16 vCPUs (AMD EPYC).", "HSE06 relaxation and displacements, in VASP, in the small cell (64 atoms): 3,223 s on 32 vCPUs (AMD EPYC).", "PBEsol relaxation and displacements, in VASP, in the small cell (64 atoms): 581 s on 16 vCPUs (AMD EPYC).", "RPBE relaxation and displacements, in VASP, in the small cell (64 atoms): 599 s on 16 vCPUs (AMD EPYC).", "r²SCAN single point at another spin, in VASP, in the small cell (64 atoms): 230 s on 16 vCPUs (AMD EPYC)."]}